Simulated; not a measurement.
{"series": "Thermal ALD from Ni(dmap)2 and SiHCl3 and then H2", "what_changes": "the film or its face", "about": "These values are gathered from the members' own records, and the series may have further members that aren't given here. A pair of members is compared in the methods that have both. The methods disagree on it if two put it in opposite orders, each by more than any stated margin, and it's otherwise too close to tell if one is within that margin. Signs are counted likewise. A percentage is null where the mean size is within the margin. Agreement between methods doesn't show that they're right.", "quantities": [{"quantity": "the lowest temperature at which the precursor by itself goes on depositing its metal, or a carbide, nitride, oxide or phosphide of it, in K", "methods_and_checks": ["Our own mean-field simulations of thermal ALD on one face of the film, every 25 °C from 50 to 650 °C, with rate constants from plane-wave DFT: rev-vdW-DF2's structures and vibrations, and each functional's single points. The model has only the film's own surface and buries free carbon only where a quantity says so, so it can miss the decomposition that ends a real window. It assumes that by-products never return, so that an uphill cycle can run, that a dose of Si or B limits itself, and that just one layer of a compound film can react in a cycle, and mixes freely. It also assumes that H and a co-reactant's own species don't crowd the precursor's, though in DFT's layers they do. Many windows rest on that, so a note gives rev-vdW-DF2's value with shared crowding where it differs. Each cycle has its own list of steps, whose choice can change a carbon-bearing precursor's growth hundreds of times, and decide whether there is any. A full layer can jam, since a step's products need their whole size in it, which can give a false lack of growth. Growth can be very sensitive to those sizes: making one residue 7% smaller cut one cycle's a hundredfold, and giving fragments that differ only in H their own sizes, in place of one, moved some onsets by over 200 K, in several functionals alike. Growth counts as the film's where it's near its composition, the precursor doesn't go on depositing with its residues, and no one foreign solid stays favoured, with over one atom a nm² of its foreign elements on the face, through all the doses (in unlimited growth, the precursor's) of the last cycle, or of most of the last ones where they swing. One usually is after some dose, so a real film may be impure. Growth doesn't count as self-limited where a longer dose of the precursor, or of a co-reactant with Al or Zn, was found to raise the deposit steeply, to several layers. All four functionals put every checked deposition from a halide, a carbonyl or RuO4 too far uphill, by about half of its enthalpy's mean size, so a lack of growth, or etching, may be false even where they agree. This model missed our pass mark against published processes (70% of each outcome right, and temperatures within 50 K, better than guessing their median and 75% in order). So did an earlier version, whose cases guided its changes. It ran at its own doses, on flat faces, and is fitted to no case, but wasn't built blind to any. Growth counted, self-limited or not, at any temperature that the paper tried, unless one foreign solid stayed favoured. The figures are rev-vdW-DF2's. Its new cases are too few for a pass. Of 6 processes that grew the metal, it grew it in 3, but all of those are just old cases with one more dose. In 6 that grew an oxide or a nitride, it grew no metal, but nothing else either. For 7 precursors, its temperatures of decomposition were a mean 219 K from the published ones (42% of the absolute temperature; +162 K with its sign), or 120 K (23%; +40 K) if their carbon can become graphite, against 85 K for guessing their median. Many of the published ones are only upper bounds, and one is disputed. On the old cases, which are no test of the changes, it grew the metal in 19 of the 24 that did (RPBE in 4, and rev-vdW-DF2 in 2 if every adsorbate crowds every other), and wrongly in 3 of the 11 that didn't. It was off by 78 K (16%; +58 K) in 18 lowest reported temperatures of growth, against 47 K for guessing, and by 267 K (50%; +255 K) in 8 of decomposition, or 126 K (24%; +37 K) with graphite, against 86 K. Temperatures outside 50 to 650 °C count as those ends, and without graphite 9 of the 15 precursors didn't decompose below 650 °C. Most of the processes that grew the metal burn the ligands of Ru, Rh or Ir, and none confirms the model's growth from a chloride, or of a silicide or an aluminide. The model also missed our pass mark on published processes for Co, Cu, Ni, Pt, W and four nitrides, with no silicide or aluminide among them. They were listed beforehand, but the model was then changed after runs on closely related cycles, and a few weren't calculated. In rev-vdW-DF2 it grew the metal in 13 of 15 that did (7 if every adsorbate crowds every other, and 4 in RPBE), though two of those were only a Cu precursor's own decomposition. The count stayed at 13 until more of nitrogen's steps were added, which made it 14, but that came after these results had been seen, so the gain is no test. It grew the metal in just 2 of 12 more that had been set aside as poorer tests. It grew a conducting nitride in 2 of 10 that did, and only from 450 °C. Of 28 that gave an oxide, another nitride or nothing, it wrongly grew the conductor in 11 (4 with that crowding), and nothing in 14. With O₂ or O₃ as the only co-reactant, all 12 processes of Co, Cu, Ni and W really gave oxides, but it gave the metal in 7. It was off by a mean 122 K (23% of the absolute temperature; +89 K with its sign) in 11 lowest reported temperatures of growth, most of all on the nitrides, against 79 K for guessing their median. In 11 temperatures of decomposition, many only bounds and none on Cu or Ni, it was off by 264 K (51%; +264 K), or 135 K (26%; +84 K) with graphite, against 66 K. Those figures count as 650 °C the 2 that didn't grow below that, and the 7 that didn't decompose (1 with graphite)."], "members": [{"member": "NiSi(010)", "note": "Any metal from the precursor by itself grows at this compound face's rates, though it would soon cover the face, so such growth may be false. As the precursor lands, a ligand already lets go of much of its hold on the metal, so its binding includes that, and its first barriers aren't those of the whole molecule. Whether a search finds such a form is partly chance, and can make similar precursors' binding differ by over 2 eV. The precursor's carbon has no sink in the model's main runs, so any that stays shuts the face, and limits the growth by assumption. A lack of deposition by the precursor alone, or a window's upper end, is therefore no sign that it's stable. In the other limit, if its carbon can also become graphite with no barrier, which may be too easy, the precursor alone first goes on depositing at 200 °C in rev-vdW-DF2. Near or below the simulated amounts of Ni* and O*, DFT's layers rebuild the face or react, so their saturation is unsure, and a real face may go on reacting.", "rev-vdW-DF2": 473.0, "r²SCAN+rVV10": 498.0, "optB88-vdW": 473.0, "RPBE": 498.0}, {"member": "NiSi(111)", "note": "No temperature can be given in rev-vdW-DF2, r²SCAN+rVV10, optB88-vdW and RPBE. As the precursor lands, a ligand already lets go of much of its hold on the metal, so its binding includes that, and its first barriers aren't those of the whole molecule. Whether a search finds such a form is partly chance, and can make similar precursors' binding differ by over 2 eV. The precursor's carbon has no sink in the model's main runs, so any that stays shuts the face, and limits the growth by assumption. A lack of deposition by the precursor alone, or a window's upper end, is therefore no sign that it's stable. In the other limit, if its carbon can also become graphite with no barrier, which may be too easy, the precursor alone still stops up to 650 °C in rev-vdW-DF2. Other residues, or fragments that don't reach bare C, can still shut the face, so that is no sign of stability either. Near or below the simulated amounts of O*, DFT's layers rebuild the face or react, so their saturation is unsure, and a real face may go on reacting."}, {"member": "NiSi₂(111)", "note": "No temperature can be given in RPBE. With shared crowding, none. Any metal from the precursor by itself grows at this compound face's rates, though it would soon cover the face, so such growth may be false. The precursor's carbon has no sink in the model's main runs, so any that stays shuts the face, and limits the growth by assumption. A lack of deposition by the precursor alone, or a window's upper end, is therefore no sign that it's stable. In the other limit, if its carbon can also become graphite with no barrier, which may be too easy, the precursor alone still stops up to 650 °C in rev-vdW-DF2. Other residues, or fragments that don't reach bare C, can still shut the face, so that is no sign of stability either. Near or below the simulated amounts of O*, DFT's layers rebuild the face or react, so their saturation is unsure, and a real face may go on reacting.", "rev-vdW-DF2": 823.0, "r²SCAN+rVV10": 898.0, "optB88-vdW": 848.0}, {"member": "δ-Ni₂Si(100)", "note": "No temperature can be given in RPBE. With shared crowding, 323 K. Any metal from the precursor by itself grows at this compound face's rates, though it would soon cover the face, so such growth may be false. The precursor's carbon has no sink in the model's main runs, so any that stays shuts the face, and limits the growth by assumption. A lack of deposition by the precursor alone, or a window's upper end, is therefore no sign that it's stable. In the other limit, if its carbon can also become graphite with no barrier, which may be too easy, the precursor alone first goes on depositing at 425 °C in rev-vdW-DF2.", "rev-vdW-DF2": 698.0, "r²SCAN+rVV10": 748.0, "optB88-vdW": 723.0}], "agreement": {"margin": 25.0, "all methods but RPBE": {"on_each_member's_sign": {"agree": 3, "disagree": 0}, "on_each_pair's_order": {"agree": 3, "disagree": 0}}, "all methods": {"on_each_member's_sign": {"agree": 3, "disagree": 0}, "on_each_pair's_order": {"agree": 3, "disagree": 0}}, "r²SCAN+rVV10 against rev-vdW-DF2": {"on_each_member's_sign": {"agree": 3, "disagree": 0}, "on_each_pair's_order": {"agree": 3, "disagree": 0}, "mean_difference": 50.0, "mean_absolute_difference_as_percent_of_the_mean_size": 7.5, "mean_absolute_difference_in_changes_between_members_as_percent_of_their_mean_size": 14.3}, "optB88-vdW against rev-vdW-DF2": {"on_each_member's_sign": {"agree": 3, "disagree": 0}, "on_each_pair's_order": {"agree": 3, "disagree": 0}, "mean_difference": 16.7, "mean_absolute_difference_as_percent_of_the_mean_size": 2.5, "mean_absolute_difference_in_changes_between_members_as_percent_of_their_mean_size": 7.1}}}, {"quantity": "the lowest temperature at which one dose of the precursor by itself leaves a C atom a nm² in broken ligands, in K", "methods_and_checks": ["Our own mean-field simulations of thermal ALD on one face of the film, every 25 °C from 50 to 650 °C, with rate constants from plane-wave DFT: rev-vdW-DF2's structures and vibrations, and each functional's single points. The model has only the film's own surface and buries free carbon only where a quantity says so, so it can miss the decomposition that ends a real window. It assumes that by-products never return, so that an uphill cycle can run, that a dose of Si or B limits itself, and that just one layer of a compound film can react in a cycle, and mixes freely. It also assumes that H and a co-reactant's own species don't crowd the precursor's, though in DFT's layers they do. Many windows rest on that, so a note gives rev-vdW-DF2's value with shared crowding where it differs. Each cycle has its own list of steps, whose choice can change a carbon-bearing precursor's growth hundreds of times, and decide whether there is any. A full layer can jam, since a step's products need their whole size in it, which can give a false lack of growth. Growth can be very sensitive to those sizes: making one residue 7% smaller cut one cycle's a hundredfold, and giving fragments that differ only in H their own sizes, in place of one, moved some onsets by over 200 K, in several functionals alike. Growth counts as the film's where it's near its composition, the precursor doesn't go on depositing with its residues, and no one foreign solid stays favoured, with over one atom a nm² of its foreign elements on the face, through all the doses (in unlimited growth, the precursor's) of the last cycle, or of most of the last ones where they swing. One usually is after some dose, so a real film may be impure. Growth doesn't count as self-limited where a longer dose of the precursor, or of a co-reactant with Al or Zn, was found to raise the deposit steeply, to several layers. All four functionals put every checked deposition from a halide, a carbonyl or RuO4 too far uphill, by about half of its enthalpy's mean size, so a lack of growth, or etching, may be false even where they agree. This model missed our pass mark against published processes (70% of each outcome right, and temperatures within 50 K, better than guessing their median and 75% in order). So did an earlier version, whose cases guided its changes. It ran at its own doses, on flat faces, and is fitted to no case, but wasn't built blind to any. Growth counted, self-limited or not, at any temperature that the paper tried, unless one foreign solid stayed favoured. The figures are rev-vdW-DF2's. Its new cases are too few for a pass. Of 6 processes that grew the metal, it grew it in 3, but all of those are just old cases with one more dose. In 6 that grew an oxide or a nitride, it grew no metal, but nothing else either. For 7 precursors, its temperatures of decomposition were a mean 219 K from the published ones (42% of the absolute temperature; +162 K with its sign), or 120 K (23%; +40 K) if their carbon can become graphite, against 85 K for guessing their median. Many of the published ones are only upper bounds, and one is disputed. On the old cases, which are no test of the changes, it grew the metal in 19 of the 24 that did (RPBE in 4, and rev-vdW-DF2 in 2 if every adsorbate crowds every other), and wrongly in 3 of the 11 that didn't. It was off by 78 K (16%; +58 K) in 18 lowest reported temperatures of growth, against 47 K for guessing, and by 267 K (50%; +255 K) in 8 of decomposition, or 126 K (24%; +37 K) with graphite, against 86 K. Temperatures outside 50 to 650 °C count as those ends, and without graphite 9 of the 15 precursors didn't decompose below 650 °C. Most of the processes that grew the metal burn the ligands of Ru, Rh or Ir, and none confirms the model's growth from a chloride, or of a silicide or an aluminide. The model also missed our pass mark on published processes for Co, Cu, Ni, Pt, W and four nitrides, with no silicide or aluminide among them. They were listed beforehand, but the model was then changed after runs on closely related cycles, and a few weren't calculated. In rev-vdW-DF2 it grew the metal in 13 of 15 that did (7 if every adsorbate crowds every other, and 4 in RPBE), though two of those were only a Cu precursor's own decomposition. The count stayed at 13 until more of nitrogen's steps were added, which made it 14, but that came after these results had been seen, so the gain is no test. It grew the metal in just 2 of 12 more that had been set aside as poorer tests. It grew a conducting nitride in 2 of 10 that did, and only from 450 °C. Of 28 that gave an oxide, another nitride or nothing, it wrongly grew the conductor in 11 (4 with that crowding), and nothing in 14. With O₂ or O₃ as the only co-reactant, all 12 processes of Co, Cu, Ni and W really gave oxides, but it gave the metal in 7. It was off by a mean 122 K (23% of the absolute temperature; +89 K with its sign) in 11 lowest reported temperatures of growth, most of all on the nitrides, against 79 K for guessing their median. In 11 temperatures of decomposition, many only bounds and none on Cu or Ni, it was off by 264 K (51%; +264 K), or 135 K (26%; +84 K) with graphite, against 66 K. Those figures count as 650 °C the 2 that didn't grow below that, and the 7 that didn't decompose (1 with graphite)."], "members": [{"member": "NiSi(010)", "note": "Perhaps lower in rev-vdW-DF2, r²SCAN+rVV10, optB88-vdW and RPBE. With shared crowding, 398 K. Any metal from the precursor by itself grows at this compound face's rates, though it would soon cover the face, so such growth may be false. As the precursor lands, a ligand already lets go of much of its hold on the metal, so its binding includes that, and its first barriers aren't those of the whole molecule. Whether a search finds such a form is partly chance, and can make similar precursors' binding differ by over 2 eV. The precursor's carbon has no sink in the model's main runs, so any that stays shuts the face, and limits the growth by assumption. A lack of deposition by the precursor alone, or a window's upper end, is therefore no sign that it's stable. In the other limit, if its carbon can also become graphite with no barrier, which may be too easy, the precursor alone first goes on depositing at 200 °C in rev-vdW-DF2. Near or below the simulated amounts of Ni* and O*, DFT's layers rebuild the face or react, so their saturation is unsure, and a real face may go on reacting.", "rev-vdW-DF2": 323.0, "r²SCAN+rVV10": 323.0, "optB88-vdW": 323.0, "RPBE": 323.0}, {"member": "NiSi(111)", "note": "Perhaps lower in rev-vdW-DF2, r²SCAN+rVV10 and optB88-vdW. With shared crowding, 448 K. As the precursor lands, a ligand already lets go of much of its hold on the metal, so its binding includes that, and its first barriers aren't those of the whole molecule. Whether a search finds such a form is partly chance, and can make similar precursors' binding differ by over 2 eV. The precursor's carbon has no sink in the model's main runs, so any that stays shuts the face, and limits the growth by assumption. A lack of deposition by the precursor alone, or a window's upper end, is therefore no sign that it's stable. In the other limit, if its carbon can also become graphite with no barrier, which may be too easy, the precursor alone still stops up to 650 °C in rev-vdW-DF2. Other residues, or fragments that don't reach bare C, can still shut the face, so that is no sign of stability either. Near or below the simulated amounts of O*, DFT's layers rebuild the face or react, so their saturation is unsure, and a real face may go on reacting.", "rev-vdW-DF2": 323.0, "r²SCAN+rVV10": 323.0, "optB88-vdW": 323.0}, {"member": "NiSi₂(111)", "note": "None up to 923 K in RPBE. Perhaps lower in rev-vdW-DF2, r²SCAN+rVV10 and optB88-vdW. With shared crowding, 473 K. Any metal from the precursor by itself grows at this compound face's rates, though it would soon cover the face, so such growth may be false. The precursor's carbon has no sink in the model's main runs, so any that stays shuts the face, and limits the growth by assumption. A lack of deposition by the precursor alone, or a window's upper end, is therefore no sign that it's stable. In the other limit, if its carbon can also become graphite with no barrier, which may be too easy, the precursor alone still stops up to 650 °C in rev-vdW-DF2. Other residues, or fragments that don't reach bare C, can still shut the face, so that is no sign of stability either. Near or below the simulated amounts of O*, DFT's layers rebuild the face or react, so their saturation is unsure, and a real face may go on reacting.", "rev-vdW-DF2": 323.0, "r²SCAN+rVV10": 323.0, "optB88-vdW": 323.0}, {"member": "δ-Ni₂Si(100)", "note": "None up to 923 K in RPBE. Perhaps lower in rev-vdW-DF2, r²SCAN+rVV10 and optB88-vdW. With shared crowding, 373 K. Any metal from the precursor by itself grows at this compound face's rates, though it would soon cover the face, so such growth may be false. The precursor's carbon has no sink in the model's main runs, so any that stays shuts the face, and limits the growth by assumption. A lack of deposition by the precursor alone, or a window's upper end, is therefore no sign that it's stable. In the other limit, if its carbon can also become graphite with no barrier, which may be too easy, the precursor alone first goes on depositing at 425 °C in rev-vdW-DF2.", "rev-vdW-DF2": 323.0, "r²SCAN+rVV10": 323.0, "optB88-vdW": 323.0}]}, {"quantity": "the lowest temperature at which the precursor by itself goes on depositing if its carbon can also become graphite with no barrier, in K", "methods_and_checks": ["Our own mean-field simulations of thermal ALD on one face of the film, every 25 °C from 50 to 650 °C, with rate constants from plane-wave DFT: rev-vdW-DF2's structures and vibrations, and each functional's single points. The model has only the film's own surface and buries free carbon only where a quantity says so, so it can miss the decomposition that ends a real window. It assumes that by-products never return, so that an uphill cycle can run, that a dose of Si or B limits itself, and that just one layer of a compound film can react in a cycle, and mixes freely. It also assumes that H and a co-reactant's own species don't crowd the precursor's, though in DFT's layers they do. Many windows rest on that, so a note gives rev-vdW-DF2's value with shared crowding where it differs. Each cycle has its own list of steps, whose choice can change a carbon-bearing precursor's growth hundreds of times, and decide whether there is any. A full layer can jam, since a step's products need their whole size in it, which can give a false lack of growth. Growth can be very sensitive to those sizes: making one residue 7% smaller cut one cycle's a hundredfold, and giving fragments that differ only in H their own sizes, in place of one, moved some onsets by over 200 K, in several functionals alike. Growth counts as the film's where it's near its composition, the precursor doesn't go on depositing with its residues, and no one foreign solid stays favoured, with over one atom a nm² of its foreign elements on the face, through all the doses (in unlimited growth, the precursor's) of the last cycle, or of most of the last ones where they swing. One usually is after some dose, so a real film may be impure. Growth doesn't count as self-limited where a longer dose of the precursor, or of a co-reactant with Al or Zn, was found to raise the deposit steeply, to several layers. All four functionals put every checked deposition from a halide, a carbonyl or RuO4 too far uphill, by about half of its enthalpy's mean size, so a lack of growth, or etching, may be false even where they agree. This model missed our pass mark against published processes (70% of each outcome right, and temperatures within 50 K, better than guessing their median and 75% in order). So did an earlier version, whose cases guided its changes. It ran at its own doses, on flat faces, and is fitted to no case, but wasn't built blind to any. Growth counted, self-limited or not, at any temperature that the paper tried, unless one foreign solid stayed favoured. The figures are rev-vdW-DF2's. Its new cases are too few for a pass. Of 6 processes that grew the metal, it grew it in 3, but all of those are just old cases with one more dose. In 6 that grew an oxide or a nitride, it grew no metal, but nothing else either. For 7 precursors, its temperatures of decomposition were a mean 219 K from the published ones (42% of the absolute temperature; +162 K with its sign), or 120 K (23%; +40 K) if their carbon can become graphite, against 85 K for guessing their median. Many of the published ones are only upper bounds, and one is disputed. On the old cases, which are no test of the changes, it grew the metal in 19 of the 24 that did (RPBE in 4, and rev-vdW-DF2 in 2 if every adsorbate crowds every other), and wrongly in 3 of the 11 that didn't. It was off by 78 K (16%; +58 K) in 18 lowest reported temperatures of growth, against 47 K for guessing, and by 267 K (50%; +255 K) in 8 of decomposition, or 126 K (24%; +37 K) with graphite, against 86 K. Temperatures outside 50 to 650 °C count as those ends, and without graphite 9 of the 15 precursors didn't decompose below 650 °C. Most of the processes that grew the metal burn the ligands of Ru, Rh or Ir, and none confirms the model's growth from a chloride, or of a silicide or an aluminide. The model also missed our pass mark on published processes for Co, Cu, Ni, Pt, W and four nitrides, with no silicide or aluminide among them. They were listed beforehand, but the model was then changed after runs on closely related cycles, and a few weren't calculated. In rev-vdW-DF2 it grew the metal in 13 of 15 that did (7 if every adsorbate crowds every other, and 4 in RPBE), though two of those were only a Cu precursor's own decomposition. The count stayed at 13 until more of nitrogen's steps were added, which made it 14, but that came after these results had been seen, so the gain is no test. It grew the metal in just 2 of 12 more that had been set aside as poorer tests. It grew a conducting nitride in 2 of 10 that did, and only from 450 °C. Of 28 that gave an oxide, another nitride or nothing, it wrongly grew the conductor in 11 (4 with that crowding), and nothing in 14. With O₂ or O₃ as the only co-reactant, all 12 processes of Co, Cu, Ni and W really gave oxides, but it gave the metal in 7. It was off by a mean 122 K (23% of the absolute temperature; +89 K with its sign) in 11 lowest reported temperatures of growth, most of all on the nitrides, against 79 K for guessing their median. In 11 temperatures of decomposition, many only bounds and none on Cu or Ni, it was off by 264 K (51%; +264 K), or 135 K (26%; +84 K) with graphite, against 66 K. Those figures count as 650 °C the 2 that didn't grow below that, and the 7 that didn't decompose (1 with graphite)."], "members": [{"member": "NiSi(010)", "note": "Any metal from the precursor by itself grows at this compound face's rates, though it would soon cover the face, so such growth may be false. As the precursor lands, a ligand already lets go of much of its hold on the metal, so its binding includes that, and its first barriers aren't those of the whole molecule. Whether a search finds such a form is partly chance, and can make similar precursors' binding differ by over 2 eV. The precursor's carbon has no sink in the model's main runs, so any that stays shuts the face, and limits the growth by assumption. A lack of deposition by the precursor alone, or a window's upper end, is therefore no sign that it's stable. In the other limit, if its carbon can also become graphite with no barrier, which may be too easy, the precursor alone first goes on depositing at 200 °C in rev-vdW-DF2. Near or below the simulated amounts of Ni* and O*, DFT's layers rebuild the face or react, so their saturation is unsure, and a real face may go on reacting.", "rev-vdW-DF2": 473.0, "r²SCAN+rVV10": 498.0, "optB88-vdW": 473.0, "RPBE": 498.0}, {"member": "NiSi(111)", "note": "No temperature can be given in rev-vdW-DF2, r²SCAN+rVV10, optB88-vdW and RPBE. As the precursor lands, a ligand already lets go of much of its hold on the metal, so its binding includes that, and its first barriers aren't those of the whole molecule. Whether a search finds such a form is partly chance, and can make similar precursors' binding differ by over 2 eV. The precursor's carbon has no sink in the model's main runs, so any that stays shuts the face, and limits the growth by assumption. A lack of deposition by the precursor alone, or a window's upper end, is therefore no sign that it's stable. In the other limit, if its carbon can also become graphite with no barrier, which may be too easy, the precursor alone still stops up to 650 °C in rev-vdW-DF2. Other residues, or fragments that don't reach bare C, can still shut the face, so that is no sign of stability either. Near or below the simulated amounts of O*, DFT's layers rebuild the face or react, so their saturation is unsure, and a real face may go on reacting."}, {"member": "NiSi₂(111)", "note": "No temperature can be given in rev-vdW-DF2, r²SCAN+rVV10, optB88-vdW and RPBE. Any metal from the precursor by itself grows at this compound face's rates, though it would soon cover the face, so such growth may be false. The precursor's carbon has no sink in the model's main runs, so any that stays shuts the face, and limits the growth by assumption. A lack of deposition by the precursor alone, or a window's upper end, is therefore no sign that it's stable. In the other limit, if its carbon can also become graphite with no barrier, which may be too easy, the precursor alone still stops up to 650 °C in rev-vdW-DF2. Other residues, or fragments that don't reach bare C, can still shut the face, so that is no sign of stability either. Near or below the simulated amounts of O*, DFT's layers rebuild the face or react, so their saturation is unsure, and a real face may go on reacting."}, {"member": "δ-Ni₂Si(100)", "note": "With shared crowding, 323 K. Any metal from the precursor by itself grows at this compound face's rates, though it would soon cover the face, so such growth may be false. The precursor's carbon has no sink in the model's main runs, so any that stays shuts the face, and limits the growth by assumption. A lack of deposition by the precursor alone, or a window's upper end, is therefore no sign that it's stable. In the other limit, if its carbon can also become graphite with no barrier, which may be too easy, the precursor alone first goes on depositing at 425 °C in rev-vdW-DF2.", "rev-vdW-DF2": 698.0, "r²SCAN+rVV10": 748.0, "optB88-vdW": 698.0, "RPBE": 923.0}], "agreement": {"margin": 25.0, "all methods but RPBE": {"on_each_member's_sign": {"agree": 2, "disagree": 0}, "on_each_pair's_order": {"agree": 1, "disagree": 0}}, "all methods": {"on_each_member's_sign": {"agree": 2, "disagree": 0}, "on_each_pair's_order": {"agree": 1, "disagree": 0}}, "r²SCAN+rVV10 against rev-vdW-DF2": {"on_each_member's_sign": {"agree": 2, "disagree": 0}, "on_each_pair's_order": {"agree": 1, "disagree": 0}, "mean_difference": 37.5, "mean_absolute_difference_as_percent_of_the_mean_size": 6.4, "mean_absolute_difference_in_changes_between_members_as_percent_of_their_mean_size": 11.1}, "optB88-vdW against rev-vdW-DF2": {"on_each_member's_sign": {"agree": 2, "disagree": 0}, "on_each_pair's_order": {"agree": 1, "disagree": 0}, "mean_difference": 0.0, "mean_absolute_difference_as_percent_of_the_mean_size": 0.0, "mean_absolute_difference_in_changes_between_members_as_percent_of_their_mean_size": 0.0}, "RPBE against rev-vdW-DF2": {"on_each_member's_sign": {"agree": 2, "disagree": 0}, "on_each_pair's_order": {"agree": 1, "disagree": 0}, "mean_difference": 125.0, "mean_absolute_difference_as_percent_of_the_mean_size": 21.3, "mean_absolute_difference_in_changes_between_members_as_percent_of_their_mean_size": 88.9}}}, {"quantity": "the width of the film's window of self-limited growth up to 400 °C, in K (25 for each temperature in it)", "methods_and_checks": ["Our own mean-field simulations of thermal ALD on one face of the film, every 25 °C from 50 to 650 °C, with rate constants from plane-wave DFT: rev-vdW-DF2's structures and vibrations, and each functional's single points. The model has only the film's own surface and buries free carbon only where a quantity says so, so it can miss the decomposition that ends a real window. It assumes that by-products never return, so that an uphill cycle can run, that a dose of Si or B limits itself, and that just one layer of a compound film can react in a cycle, and mixes freely. It also assumes that H and a co-reactant's own species don't crowd the precursor's, though in DFT's layers they do. Many windows rest on that, so a note gives rev-vdW-DF2's value with shared crowding where it differs. Each cycle has its own list of steps, whose choice can change a carbon-bearing precursor's growth hundreds of times, and decide whether there is any. A full layer can jam, since a step's products need their whole size in it, which can give a false lack of growth. Growth can be very sensitive to those sizes: making one residue 7% smaller cut one cycle's a hundredfold, and giving fragments that differ only in H their own sizes, in place of one, moved some onsets by over 200 K, in several functionals alike. Growth counts as the film's where it's near its composition, the precursor doesn't go on depositing with its residues, and no one foreign solid stays favoured, with over one atom a nm² of its foreign elements on the face, through all the doses (in unlimited growth, the precursor's) of the last cycle, or of most of the last ones where they swing. One usually is after some dose, so a real film may be impure. Growth doesn't count as self-limited where a longer dose of the precursor, or of a co-reactant with Al or Zn, was found to raise the deposit steeply, to several layers. All four functionals put every checked deposition from a halide, a carbonyl or RuO4 too far uphill, by about half of its enthalpy's mean size, so a lack of growth, or etching, may be false even where they agree. This model missed our pass mark against published processes (70% of each outcome right, and temperatures within 50 K, better than guessing their median and 75% in order). So did an earlier version, whose cases guided its changes. It ran at its own doses, on flat faces, and is fitted to no case, but wasn't built blind to any. Growth counted, self-limited or not, at any temperature that the paper tried, unless one foreign solid stayed favoured. The figures are rev-vdW-DF2's. Its new cases are too few for a pass. Of 6 processes that grew the metal, it grew it in 3, but all of those are just old cases with one more dose. In 6 that grew an oxide or a nitride, it grew no metal, but nothing else either. For 7 precursors, its temperatures of decomposition were a mean 219 K from the published ones (42% of the absolute temperature; +162 K with its sign), or 120 K (23%; +40 K) if their carbon can become graphite, against 85 K for guessing their median. Many of the published ones are only upper bounds, and one is disputed. On the old cases, which are no test of the changes, it grew the metal in 19 of the 24 that did (RPBE in 4, and rev-vdW-DF2 in 2 if every adsorbate crowds every other), and wrongly in 3 of the 11 that didn't. It was off by 78 K (16%; +58 K) in 18 lowest reported temperatures of growth, against 47 K for guessing, and by 267 K (50%; +255 K) in 8 of decomposition, or 126 K (24%; +37 K) with graphite, against 86 K. Temperatures outside 50 to 650 °C count as those ends, and without graphite 9 of the 15 precursors didn't decompose below 650 °C. Most of the processes that grew the metal burn the ligands of Ru, Rh or Ir, and none confirms the model's growth from a chloride, or of a silicide or an aluminide. The model also missed our pass mark on published processes for Co, Cu, Ni, Pt, W and four nitrides, with no silicide or aluminide among them. They were listed beforehand, but the model was then changed after runs on closely related cycles, and a few weren't calculated. In rev-vdW-DF2 it grew the metal in 13 of 15 that did (7 if every adsorbate crowds every other, and 4 in RPBE), though two of those were only a Cu precursor's own decomposition. The count stayed at 13 until more of nitrogen's steps were added, which made it 14, but that came after these results had been seen, so the gain is no test. It grew the metal in just 2 of 12 more that had been set aside as poorer tests. It grew a conducting nitride in 2 of 10 that did, and only from 450 °C. Of 28 that gave an oxide, another nitride or nothing, it wrongly grew the conductor in 11 (4 with that crowding), and nothing in 14. With O₂ or O₃ as the only co-reactant, all 12 processes of Co, Cu, Ni and W really gave oxides, but it gave the metal in 7. It was off by a mean 122 K (23% of the absolute temperature; +89 K with its sign) in 11 lowest reported temperatures of growth, most of all on the nitrides, against 79 K for guessing their median. In 11 temperatures of decomposition, many only bounds and none on Cu or Ni, it was off by 264 K (51%; +264 K), or 135 K (26%; +84 K) with graphite, against 66 K. Those figures count as 650 °C the 2 that didn't grow below that, and the 7 that didn't decompose (1 with graphite)."], "members": [{"member": "NiSi(010)", "note": "Any metal from the precursor by itself grows at this compound face's rates, though it would soon cover the face, so such growth may be false. As the precursor lands, a ligand already lets go of much of its hold on the metal, so its binding includes that, and its first barriers aren't those of the whole molecule. Whether a search finds such a form is partly chance, and can make similar precursors' binding differ by over 2 eV. The precursor's carbon has no sink in the model's main runs, so any that stays shuts the face, and limits the growth by assumption. A lack of deposition by the precursor alone, or a window's upper end, is therefore no sign that it's stable. In the other limit, if its carbon can also become graphite with no barrier, which may be too easy, the precursor alone first goes on depositing at 200 °C in rev-vdW-DF2. NiCl2 leaves as fast as its vapour pressure in the model allows at 325 to 425 °C in r²SCAN+rVV10. That rate is an upper bound, and the pressure can be several powers of ten off, so any etching, onset or end of growth there is unsure. Near or below the simulated amounts of Ni* and O*, DFT's layers rebuild the face or react, so their saturation is unsure, and a real face may go on reacting.", "rev-vdW-DF2": 0.0, "r²SCAN+rVV10": 0.0, "optB88-vdW": 0.0, "RPBE": 0.0}, {"member": "NiSi(111)", "note": "As the precursor lands, a ligand already lets go of much of its hold on the metal, so its binding includes that, and its first barriers aren't those of the whole molecule. Whether a search finds such a form is partly chance, and can make similar precursors' binding differ by over 2 eV. The precursor's carbon has no sink in the model's main runs, so any that stays shuts the face, and limits the growth by assumption. A lack of deposition by the precursor alone, or a window's upper end, is therefore no sign that it's stable. In the other limit, if its carbon can also become graphite with no barrier, which may be too easy, the precursor alone still stops up to 650 °C in rev-vdW-DF2. Other residues, or fragments that don't reach bare C, can still shut the face, so that is no sign of stability either. Near or below the simulated amounts of O*, DFT's layers rebuild the face or react, so their saturation is unsure, and a real face may go on reacting.", "rev-vdW-DF2": 0.0, "r²SCAN+rVV10": 0.0, "optB88-vdW": 0.0, "RPBE": 0.0}, {"member": "NiSi₂(111)", "note": "Any metal from the precursor by itself grows at this compound face's rates, though it would soon cover the face, so such growth may be false. The precursor's carbon has no sink in the model's main runs, so any that stays shuts the face, and limits the growth by assumption. A lack of deposition by the precursor alone, or a window's upper end, is therefore no sign that it's stable. In the other limit, if its carbon can also become graphite with no barrier, which may be too easy, the precursor alone still stops up to 650 °C in rev-vdW-DF2. Other residues, or fragments that don't reach bare C, can still shut the face, so that is no sign of stability either. Near or below the simulated amounts of Cl* and O*, DFT's layers rebuild the face or react, so their saturation is unsure, and a real face may go on reacting.", "rev-vdW-DF2": 0.0, "r²SCAN+rVV10": 0.0, "optB88-vdW": 0.0, "RPBE": 0.0}, {"member": "δ-Ni₂Si(100)", "note": "With shared crowding, 0 K. At 300 °C rev-vdW-DF2 favours solid C after Ni(dmap)2, by 1.12 eV an atom; and SiO2 after SiHCl3, by 1.12 eV an atom. The model keeps such atoms on top, for another dose to remove, so a real film may be less pure, or that solid. Any metal from the precursor by itself grows at this compound face's rates, though it would soon cover the face, so such growth may be false. The precursor's carbon has no sink in the model's main runs, so any that stays shuts the face, and limits the growth by assumption. A lack of deposition by the precursor alone, or a window's upper end, is therefore no sign that it's stable. In the other limit, if its carbon can also become graphite with no barrier, which may be too easy, the precursor alone first goes on depositing at 425 °C in rev-vdW-DF2. At 75 °C in r²SCAN+rVV10, where no growth is given, Ni starts to deposit within 200 more cycles, though perhaps not as the pure film. A functional was run so long at one temperature at most, so growth may start late at others too. Up to 400 °C the film is etched as NiCl2 in only some functionals (300 to 400 °C in RPBE), so that may be their error. At 300 °C that gas's vapour pressure is about 1e-2 Pa in rev-vdW-DF2, 1e-7 Pa in r²SCAN+rVV10, 1e-4 Pa in optB88-vdW and 1e8 Pa in RPBE. In rev-vdW-DF2 at 300 to 400 °C a dose converts or removes nearly all of the main solid in the one layer within reach, so with a deeper reach it might go on.", "rev-vdW-DF2": 250.0, "optB88-vdW": 275.0, "RPBE": 0.0}]}]}